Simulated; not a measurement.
{"series": "Wet etching by NH₂O⁻, with 3 further water molecules: M(OH)₂ with two M′H₃ groups, one of which leaves", "what_changes": "the elements M and M′", "about": "These values are gathered from the members' own records, and the series may have further members that aren't given here. A pair of members is compared in the methods that have both. The methods disagree on it if two put it in opposite orders, each by more than any stated margin, and it's otherwise too close to tell if one is within that margin. Signs are counted likewise. A percentage is null where the mean size is within the margin. Agreement between methods doesn't show that they're right.", "quantities": [{"quantity": "the free-energy barrier at 25 °C, in kJ/mol, as the largest rise from the separate reactants, their complex or an intermediate", "methods_and_checks": ["Each cluster is a free molecule, whose name gives the bond that breaks after a dash, or as atoms 1 and 2 of its SMILES, and one step's rate isn't a film's etch rate. The functionals' values are def2-TZVPD single points by PySCF 2.15.1, in SMD water unless another continuum is named, on B3LYP-D4's structures, which a learned potential proposed, and with B3LYP-D4's vibrations. Any CCSD(T) is Psi4 1.11's DLPNO, with MP2's correction to the basis limit and ωB97M-V's solvation. The separate reactants are the cluster alone, and the etchant with its waters, each at 1 mol/L but for water, which is pure. Every method's barrier is along the path whose top is the lowest found by ωB97M-V, though it may start from a minimum beside that path, and every method's highest free energy is on that same path, which needn't be the lowest by the other methods. These calculations missed their check against measurements. ωB97M-V's barriers are 13 kJ/mol (17%) off on average for molecules in water, and order 49 of 53 clearly different pairs rightly, but its differences are about as far off as the measured ones are large. Against films' etch rates it's 27 kJ/mol (30%) off for Si, Ge and their compounds, and 44 (54%) too low for metals' oxides. It orders only 24 of 35 clear pairs of films rightly, and wrongly makes nitride faster than silica in dilute HF, and Ge slower than Si in H₂O₂."], "members": [{"member": "Si(SiH₃)(OH)₂–SiH₃", "note": "Associative.", "ωB97M-V": 32.2, "PBE0-D3(BJ)": 39.4, "r²SCAN-D4": 36.0, "LC-ωPBE-D3(BJ)": 39.2, "CCSD(T)": 37.1, "ωB97M-V in C-PCM": 39.5}, {"member": "Si(GeH₃)(OH)₂–GeH₃", "note": "Associative.", "ωB97M-V": 38.1, "PBE0-D3(BJ)": 44.7, "r²SCAN-D4": 41.0, "LC-ωPBE-D3(BJ)": 39.3, "ωB97M-V in C-PCM": 45.6}, {"member": "Ge(SiH₃)(OH)₂–SiH₃", "note": "Associative.", "ωB97M-V": 80.0, "PBE0-D3(BJ)": 87.7, "r²SCAN-D4": 89.1, "LC-ωPBE-D3(BJ)": 98.1, "ωB97M-V in C-PCM": 77.6}, {"member": "Ge(GeH₃)(OH)₂–GeH₃", "note": "Associative.", "ωB97M-V": 78.0, "PBE0-D3(BJ)": 76.7, "r²SCAN-D4": 66.3, "LC-ωPBE-D3(BJ)": 87.7, "ωB97M-V in C-PCM": 67.4}], "agreement": {"margin": 4.0, "all methods": {"on_each_member's_sign": {"agree": 4, "disagree": 0}, "on_each_pair's_order": {"agree": 4, "disagree": 0, "too_close_to_tell": 2}}, "PBE0-D3(BJ) against ωB97M-V": {"on_each_member's_sign": {"agree": 4, "disagree": 0}, "on_each_pair's_order": {"agree": 5, "disagree": 0, "too_close_to_tell": 1}, "mean_difference": 5.05, "mean_absolute_difference_as_percent_of_the_mean_size": 10.0, "mean_absolute_difference_in_changes_between_members_as_percent_of_their_mean_size": 15.1}, "r²SCAN-D4 against ωB97M-V": {"on_each_member's_sign": {"agree": 4, "disagree": 0}, "on_each_pair's_order": {"agree": 5, "disagree": 0, "too_close_to_tell": 1}, "mean_difference": 1.02, "mean_absolute_difference_as_percent_of_the_mean_size": 12.0, "mean_absolute_difference_in_changes_between_members_as_percent_of_their_mean_size": 34.5}, "LC-ωPBE-D3(BJ) against ωB97M-V": {"on_each_member's_sign": {"agree": 4, "disagree": 0}, "on_each_pair's_order": {"agree": 4, "disagree": 0, "too_close_to_tell": 2}, "mean_difference": 9.0, "mean_absolute_difference_as_percent_of_the_mean_size": 15.8, "mean_absolute_difference_in_changes_between_members_as_percent_of_their_mean_size": 29.1}, "ωB97M-V in C-PCM against ωB97M-V": {"on_each_member's_sign": {"agree": 4, "disagree": 0}, "on_each_pair's_order": {"agree": 5, "disagree": 0, "too_close_to_tell": 1}, "mean_difference": 0.45, "mean_absolute_difference_as_percent_of_the_mean_size": 12.2, "mean_absolute_difference_in_changes_between_members_as_percent_of_their_mean_size": 34.9}}}, {"quantity": "the path's highest free energy above the separate reactants at 25 °C, in kJ/mol", "methods_and_checks": ["Each cluster is a free molecule, whose name gives the bond that breaks after a dash, or as atoms 1 and 2 of its SMILES, and one step's rate isn't a film's etch rate. The functionals' values are def2-TZVPD single points by PySCF 2.15.1, in SMD water unless another continuum is named, on B3LYP-D4's structures, which a learned potential proposed, and with B3LYP-D4's vibrations. Any CCSD(T) is Psi4 1.11's DLPNO, with MP2's correction to the basis limit and ωB97M-V's solvation. The separate reactants are the cluster alone, and the etchant with its waters, each at 1 mol/L but for water, which is pure. Every method's barrier is along the path whose top is the lowest found by ωB97M-V, though it may start from a minimum beside that path, and every method's highest free energy is on that same path, which needn't be the lowest by the other methods. These calculations missed their check against measurements. ωB97M-V's barriers are 13 kJ/mol (17%) off on average for molecules in water, and order 49 of 53 clearly different pairs rightly, but its differences are about as far off as the measured ones are large. Against films' etch rates it's 27 kJ/mol (30%) off for Si, Ge and their compounds, and 44 (54%) too low for metals' oxides. It orders only 24 of 35 clear pairs of films rightly, and wrongly makes nitride faster than silica in dilute HF, and Ge slower than Si in H₂O₂."], "members": [{"member": "Si(SiH₃)(OH)₂–SiH₃", "ωB97M-V": 13.0, "PBE0-D3(BJ)": 16.0, "r²SCAN-D4": 10.4, "LC-ωPBE-D3(BJ)": 23.3, "CCSD(T)": 19.1, "ωB97M-V in C-PCM": 14.0}, {"member": "Si(GeH₃)(OH)₂–GeH₃", "ωB97M-V": 18.8, "PBE0-D3(BJ)": 21.1, "r²SCAN-D4": 15.2, "LC-ωPBE-D3(BJ)": 23.7, "ωB97M-V in C-PCM": 18.0}, {"member": "Ge(SiH₃)(OH)₂–SiH₃", "ωB97M-V": 80.0, "PBE0-D3(BJ)": 85.4, "r²SCAN-D4": 83.7, "LC-ωPBE-D3(BJ)": 98.1, "ωB97M-V in C-PCM": 73.4}, {"member": "Ge(GeH₃)(OH)₂–GeH₃", "ωB97M-V": 78.0, "PBE0-D3(BJ)": 75.5, "r²SCAN-D4": 62.6, "LC-ωPBE-D3(BJ)": 87.7, "ωB97M-V in C-PCM": 61.8}], "agreement": {"margin": 4.0, "all methods": {"on_each_member's_sign": {"agree": 4, "disagree": 0}, "on_each_pair's_order": {"agree": 4, "disagree": 0, "too_close_to_tell": 2}}, "PBE0-D3(BJ) against ωB97M-V": {"on_each_member's_sign": {"agree": 4, "disagree": 0}, "on_each_pair's_order": {"agree": 5, "disagree": 0, "too_close_to_tell": 1}, "mean_difference": 2.05, "mean_absolute_difference_as_percent_of_the_mean_size": 7.0, "mean_absolute_difference_in_changes_between_members_as_percent_of_their_mean_size": 9.4}, "r²SCAN-D4 against ωB97M-V": {"on_each_member's_sign": {"agree": 4, "disagree": 0}, "on_each_pair's_order": {"agree": 5, "disagree": 0, "too_close_to_tell": 1}, "mean_difference": -4.47, "mean_absolute_difference_as_percent_of_the_mean_size": 13.3, "mean_absolute_difference_in_changes_between_members_as_percent_of_their_mean_size": 22.4}, "LC-ωPBE-D3(BJ) against ωB97M-V": {"on_each_member's_sign": {"agree": 4, "disagree": 0}, "on_each_pair's_order": {"agree": 4, "disagree": 0, "too_close_to_tell": 2}, "mean_difference": 10.8, "mean_absolute_difference_as_percent_of_the_mean_size": 22.7, "mean_absolute_difference_in_changes_between_members_as_percent_of_their_mean_size": 15.4}, "ωB97M-V in C-PCM against ωB97M-V": {"on_each_member's_sign": {"agree": 4, "disagree": 0}, "on_each_pair's_order": {"agree": 4, "disagree": 0, "too_close_to_tell": 2}, "mean_difference": -5.65, "mean_absolute_difference_as_percent_of_the_mean_size": 13.0, "mean_absolute_difference_in_changes_between_members_as_percent_of_their_mean_size": 22.1}}}]}